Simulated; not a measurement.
{"series": "Adsorption of compounds of Hf on Si(111), with one CH₃ on each top Si atom", "what_changes": "the ligands", "about": "These values are gathered from the members' own records, and the series may have further members that aren't given here. A pair of members is compared in the methods that have both. The methods disagree on it if two put it in opposite orders, each by more than any stated margin, and it's otherwise too close to tell if one is within that margin. Signs are counted likewise. A percentage is null where the mean size is within the margin. Agreement between methods doesn't show that they're right.", "quantities": [{"quantity": "adsorption energy, in eV", "methods_and_checks": ["Plane-wave PAW DFT, with one adsorbate in a periodic slab's cell. A learned potential proposed the poses, r²SCAN+rVV10 relaxed the best, and the other functionals took its lowest structure, which they relaxed again on metals and left as it was elsewhere, so another form may be lower in them. Each value is for the lowest structure found in which the adsorbate stays whole, counted from the clean slab and the free adsorbate, and is negative for binding. A member that reacted in every start, or in effect in its lowest structure, is missing. Reactions weren't searched for and no barrier was calculated, so a member with no remark on a lower product may be only metastable too. Members can also differ in their cell, as each one's coverage shows, and unlike surfaces in their slab's thickness and in how fully they're ended."], "members": [{"member": "HfCl4", "note": "0.9 per nm²; no bond to the surface; its class is unchecked against measurements", "r²SCAN+rVV10": -0.39, "rev-vdW-DF2": -0.33, "RPBE-D3": -0.36, "HSE06-D3": -0.47, "ωB97M-V": -0.44}, {"member": "HfCp(NMe2)3", "note": "0.9 per nm²; no bond to the surface; its class is unchecked against measurements", "r²SCAN+rVV10": -0.57, "rev-vdW-DF2": -0.51, "RPBE-D3": -0.54, "HSE06-D3": -0.6, "ωB97M-V": -0.67}, {"member": "Hf(NEtMe)4", "note": "0.7 per nm²; no bond to the surface; its class is unchecked against measurements. ", "r²SCAN+rVV10": -0.65, "rev-vdW-DF2": -0.61, "RPBE-D3": -0.63, "HSE06-D3": -0.7, "ωB97M-V": -0.74}], "agreement": {"margin": 0.05, "all methods": {"on_each_member's_sign": {"agree": 3, "disagree": 0}, "on_each_pair's_order": {"agree": 3, "disagree": 0}}, "rev-vdW-DF2 against r²SCAN+rVV10": {"on_each_member's_sign": {"agree": 3, "disagree": 0}, "on_each_pair's_order": {"agree": 3, "disagree": 0}, "mean_difference": 0.0533, "mean_absolute_difference_as_percent_of_the_mean_size": 9.9, "mean_absolute_difference_in_changes_between_members_as_percent_of_their_mean_size": 7.7}, "RPBE-D3 against r²SCAN+rVV10": {"on_each_member's_sign": {"agree": 3, "disagree": 0}, "on_each_pair's_order": {"agree": 3, "disagree": 0}, "mean_difference": 0.0267, "mean_absolute_difference_as_percent_of_the_mean_size": 5.0, "mean_absolute_difference_in_changes_between_members_as_percent_of_their_mean_size": 3.8}, "HSE06-D3 against r²SCAN+rVV10": {"on_each_member's_sign": {"agree": 3, "disagree": 0}, "on_each_pair's_order": {"agree": 3, "disagree": 0}, "mean_difference": -0.0533, "mean_absolute_difference_as_percent_of_the_mean_size": 9.9, "mean_absolute_difference_in_changes_between_members_as_percent_of_their_mean_size": 19.2}, "ωB97M-V against r²SCAN+rVV10": {"on_each_member's_sign": {"agree": 3, "disagree": 0}, "on_each_pair's_order": {"agree": 3, "disagree": 0}, "mean_difference": -0.08, "mean_absolute_difference_as_percent_of_the_mean_size": 14.9, "mean_absolute_difference_in_changes_between_members_as_percent_of_their_mean_size": 19.2}}}]}